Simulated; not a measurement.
{"material": "I-4 Cu₂ZnSnSe₄(100) on Fm-3m KI(100)", "family": "junctions of semiconductors and insulators", "design": {"substrate": "KI", "film": "Cu2ZnSnSe4", "fit": 1}, "method": "One abrupt interface between two stoichiometric slabs in vacuum, at 0 K, with the film strained to the substrate. Indices are on the axes of each space group's standard setting. Each crystal was relaxed beforehand in r²SCAN+rVV10 in VASP. The learned potential PET-MAD ranked its faces and endings, and with D3 chose the arrangement, and but for magnetic metals and some other magnets set the film's thinning and inner displacements and each slab's far face, which DFT holds as they are. r²SCAN+rVV10 in our DFT code (PAW, 480 eV, dipole correction) relaxed up to 6 Å on each side of the interface, and the same atoms of each slab alone, for up to three pairs of endings. The values are those of the pair with the highest work of separation less the cost of its two cuts, which is the potential's less what the bare slabs gain in DFT. Band edges are those of the unstrained bulk crystals in HSE06, plus any spin–orbit shift from r²SCAN in VASP, lined up by the atoms' potentials in each slab's middle, and followed to the interface along any field there.", "check_against_measurements": {"summary": "The valence offsets were compared with published measurements on 103 pairs, whatever face was measured, and the conduction offsets on 40, many of them derived from measured gaps. They were 0.91 and 0.93 eV off (root mean square). Half of the valence offsets were within 0.38 eV, but 19 missed by over 1 eV, and the worst by 3.9 eV. Sorted afterwards, those with a face that is said to be made neutral by a partly filled plane, or with a warning of a field, did no better than predicting no change, and those with a gap of over 6 eV were about 1.2 eV off. The work and the dipole are unchecked. About a fifth of the library was added after this comparison: most of its magnets, ordered alloys and semimetals, every crystal of over 24 atoms, and those with Pr, Nd or a noble gas.", "properties": {"valence offset": {"bar": "missed, with a mean error in a change of 0.92 eV, against a bar of 0.35 and 1.76 for predicting no change", "least_change_taken_as_resolved": "0.95 eV"}, "conduction offset": {"bar": "missed, with a mean error in a change of 0.70 eV, against a bar of 0.35 and 1.42 for predicting no change", "least_change_taken_as_resolved": "0.95 eV"}}}, "warnings": ["Nothing tests how far the two crystals would react in time, or whether this interface could be grown. Other faces, endings or oxygen contents can give very different values."], "caution": "Some of these results are doubtful; see the notes after them.", "substrate": {"formula": "KI", "space_group": "Fm-3m", "lattice_lengths_A": [7.013, 7.013, 7.013], "face": "(100)", "cells_in_the_ending": 1, "outer_planes_before_relaxing": "KI, KI at 3.5 Å", "on_the_relaxed_bare_face": "each element's outermost atom lies at a depth of 0.0 Å for I and 0.1 Å for K", "hse06_gap_eV": 4.71, "r2scan_rvv10_gap_without_spin_orbit_coupling_eV": 4.57, "spin_orbit_coupling_included": true, "bare_ionisation_energy_eV": 5.89, "bare_electron_affinity_eV": 1.18}, "film": {"formula": "Cu2ZnSnSe4", "space_group": "I-4", "lattice_lengths_A": [5.678, 5.678, 11.33], "face": "(100)", "cells_in_the_ending": 1, "outer_planes_before_relaxing": "Se₂, Cu₂ZnSn at 1.5 Å, Se₄ at 2.9 Å (the cut goes through a plane of Se₄, and leaves it partly filled, with Se₂)", "on_the_relaxed_bare_face": "each element's outermost atom lies at a depth of 0.0 Å for Se, 1.5 Å for Sn, 1.8 Å for Cu and 1.9 Å for Zn", "note": "The lattice lengths are the unstrained crystal's, and the bare levels the strained film's.", "hse06_gap_eV": 0.76, "r2scan_rvv10_gap_without_spin_orbit_coupling_eV": 0.08, "spin_orbit_coupling_included": true, "bare_ionisation_energy_eV": 5.99, "bare_electron_affinity_eV": 5.23}, "fit": "2 cells of Cu₂ZnSnSe₄(100) on 5 of KI(100), with [010] along [01-3], in 123.0 Å² and 188 atoms; the film is strained by −2.1% and −2.4% in the plane and +3.0% along its normal", "values": {"valence_offset_eV": 0.05, "conduction_offset_eV": -3.9, "work_of_separation_J_per_m2": 0.16, "shortest_distance_across_A": 3.37, "interface_dipole_eV": 0.14, "alignment": "between types I and II, as the two valence edges are nearly level"}, "standard_errors": {"work_of_separation_J_per_m2": 0.02, "valence_offset_eV": 0.15, "conduction_offset_eV": 0.15, "interface_dipole_eV": 0.22, "shortest_distance_across_A": 0.04}, "definitions": {"valence_offset_eV": "The film's valence edge less the substrate's.", "conduction_offset_eV": "The film's conduction edge less the substrate's.", "work_of_separation_J_per_m2": "The energy to part the interface into two relaxed slabs, with the film still strained.", "shortest_distance_across_A": "The shortest distance between an atom of the substrate and one of the film.", "interface_dipole_eV": "How far joining raises the film's levels against the substrate's, from where a common vacuum level puts them.", "standard_errors": "Rough allowances for tied endings, a field in a slab, charge in r²SCAN's bands or a semimetal's gap on the k-mesh. They aren't statistical, and leave out the method's own error."}, "search": ["the learned potential PET-MAD, with D3's dispersion, relaxed 32 placings of 2 pairs of endings, and has a work of separation of 0.20 J/m² for this one", "KI ends, before relaxing and in one cell of its face, in KI, KI at 3.5 Å", "Cu₂ZnSnSe₄ ends, before relaxing and in one cell of its face, in Se₂, Cu₂ZnSn at 1.5 Å, Se₄ at 2.9 Å (the cut goes through a plane of Se₄, and leaves it partly filled, with Se₂)"], "other_endings": ["in the same DFT with Cu₂ZnSnSe₄ ending in another arrangement of the same planes, which ranks 0.03 J/m² behind: valence offset +0.34 eV, conduction offset −3.61 eV, dipole −0.29 eV and work of separation 0.12 J/m², with a bare ionisation energy of 5.26 eV for Cu₂ZnSnSe₄ and Se–K nearest across (its joined cell's furthest atom, of Cu, moved 1.04 Å; less sure, for next to no gap in the joined cell)", "another pair of endings ties with the first, in this ranking or in the potential's alone, so its values could have come first"], "bonding": "shortest distance across 3.37 Å (Se–K, the film's atom first); contacts within 1.17 times their covalent radii and 0.7 Å of both atoms' shortest: Se–K 3.3 per nm² at 3.37–3.60 Å", "structure": {"cell_A": [[4.959, 9.918, 0.0], [-9.918, 4.959, 0.0], [0.0, 0.0, 57.6]], "symbols": "K I K I K I K I K I K I K I K I K I K I K I K I K I K I K I K I K I K I K I K I K I K I K I K I K I K I K I K I K I K I Se Se Cu Cu Zn Sn Se Se Se Se Cu Cu Zn Sn Se Se Se Se Cu Cu Zn Sn Se Se Se Se Cu Cu Zn Sn Se Se Se Se Cu Cu Zn Sn Se Se Se Se Cu Cu Zn Sn Se Se Se Se Cu Cu Zn Sn Se Se Se Se Cu Cu Zn Sn Se Se Se Se Cu Cu Zn Sn Se Se Se Se Cu Cu Zn Sn Se Se Se Se Cu Cu Zn Sn Se Se Se Se Cu Cu Zn Sn Se Se Se Se Cu Cu Zn Sn Se Se Se Se Cu Cu Zn Sn Se Se Se Se Cu Cu Zn Sn Se Se Se Se Cu Cu Zn Sn Se Se", "substrate_atoms": 60, "positions_from_the_learned_potential_A": [[-2.48, 7.44, 6.6], [-4.96, 4.96, 6.56], [-4.95, 4.97, 10.07], [-2.48, 7.44, 10.09], [-2.48, 7.44, 13.58], [-4.96, 4.96, 13.58], [-4.96, 4.96, 17.09], [-2.48, 7.44, 17.09], [-2.48, 7.42, 20.64], [-4.96, 4.94, 20.56], [-5.09, 4.92, 24.14], [-2.45, 7.41, 24.05], [-2.48, 12.4, 6.6], [-4.96, 9.92, 6.56], [-4.95, 9.93, 10.07], [-2.48, 12.4, 10.09], [-2.48, 12.4, 13.58], [-4.96, 9.92, 13.58], [-4.96, 9.92, 17.09], [-2.48, 12.4, 17.09], [-2.49, 12.37, 20.51], [-4.98, 9.88, 20.54], [-4.92, 9.85, 24.1], [-2.51, 12.33, 23.8], [-7.44, 7.44, 6.6], [-9.92, 4.96, 6.56], [-9.91, 4.97, 10.07], [-7.44, 7.44, 10.09], [-7.44, 7.44, 13.58], [0.0, 0.0, 13.58], [0.0, 0.0, 17.09], [-7.44, 7.44, 17.09], [-7.46, 7.4, 20.61], [4.91, 9.89, 20.57], [-4.99, 14.78, 24.16], [-7.52, 7.37, 23.99], [2.48, 7.44, 6.6], [0.0, 4.96, 6.56], [0.01, 4.97, 10.07], [2.48, 7.44, 10.09], [2.48, 7.44, 13.58], [0.0, 4.96, 13.58], [0.0, 4.96, 17.09], [2.48, 7.44, 17.09], [2.47, 7.39, 20.71], [-0.02, 4.93, 20.58], [-0.02, 4.91, 24.18], [2.45, 7.37, 24.2], [-2.48, 2.48, 6.6], [0.0, 9.92, 6.56], [0.01, 9.93, 10.07], [-2.48, 2.48, 10.09], [-2.48, 2.48, 13.58], [0.0, 9.92, 13.58], [0.0, 9.92, 17.09], [-2.48, 2.48, 17.09], [-2.5, 2.46, 20.74], [0.01, 9.89, 20.57], [-0.02, 9.91, 24.15], [-2.52, 2.47, 24.28], [0.72, 2.91, 50.96], [-0.79, 7.06, 51.04], [-1.8, 6.13, 49.25], [-3.67, 9.92, 48.27], [1.81, 3.83, 49.18], [1.14, 7.46, 49.56], [-2.94, 7.85, 47.94], [-6.92, 7.01, 47.89], [-1.79, 4.36, 47.77], [1.89, 5.67, 47.75], [-6.13, 11.19, 46.37], [0.06, 4.99, 46.38], [-1.2, 8.69, 46.38], [-4.92, 7.46, 46.33], [0.72, 3.15, 44.98], [-0.71, 6.76, 44.94], [-5.57, 9.43, 44.85], [-4.29, 5.51, 44.8], [-2.48, 6.23, 43.42], [-3.7, 9.94, 43.44], [-7.41, 8.68, 43.43], [1.25, 7.45, 43.43], [-3.0, 8.11, 42.06], [-6.91, 6.76, 42.02], [-1.86, 4.47, 41.92], [1.91, 5.51, 41.88], [-6.2, 11.18, 40.5], [0.01, 4.98, 40.51], [-1.21, 8.68, 40.51], [-4.95, 7.45, 40.51], [0.72, 3.15, 39.13], [-0.71, 6.76, 39.09], [-5.57, 9.43, 39.0], [-4.29, 5.51, 38.96], [-2.48, 6.23, 37.57], [-3.7, 9.94, 37.59], [-7.41, 8.68, 37.58], [1.25, 7.45, 37.59], [-3.0, 8.11, 36.21], [-6.91, 6.76, 36.17], [-1.86, 4.47, 36.08], [1.91, 5.51, 36.03], [-6.2, 11.18, 34.65], [0.01, 4.98, 34.66], [-1.21, 8.68, 34.66], [-4.95, 7.45, 34.66], [0.72, 3.15, 33.28], [-0.71, 6.76, 33.24], [-5.56, 9.44, 33.16], [-4.29, 5.5, 33.11], [-2.44, 6.14, 31.7], [-3.68, 9.92, 31.72], [-7.39, 8.7, 31.74], [1.25, 7.41, 31.77], [-3.15, 8.02, 30.37], [-6.76, 6.79, 30.39], [-2.04, 4.31, 30.2], [2.14, 5.62, 30.16], [-5.69, 10.71, 28.84], [0.04, 4.99, 29.82], [-1.68, 9.11, 28.94], [-5.04, 7.55, 28.58], [-6.11, 9.28, 27.16], [-3.95, 5.72, 27.22], [3.2, 7.87, 50.96], [-3.26, 2.1, 51.04], [0.68, 11.08, 49.25], [-6.15, 4.97, 48.27], [4.29, 8.79, 49.18], [-1.34, 2.5, 49.56], [-5.41, 2.89, 47.94], [-4.44, 11.97, 47.89], [0.68, 9.32, 47.77], [-0.59, 0.71, 47.75], [-8.61, 6.23, 46.37], [2.54, 9.95, 46.38], [-3.68, 3.73, 46.38], [-2.44, 12.42, 46.33], [3.19, 8.11, 44.98], [-3.19, 1.8, 44.94], [-8.05, 4.47, 44.85], [-1.81, 10.47, 44.8], [-0.0, 11.18, 43.42], [-6.18, 4.98, 43.44], [-4.93, 13.64, 43.43], [-1.23, 2.49, 43.43], [-5.48, 3.15, 42.06], [-4.43, 11.72, 42.02], [0.62, 9.43, 41.92], [-0.57, 0.55, 41.88], [-8.68, 6.23, 40.5], [2.49, 9.94, 40.51], [-3.69, 3.73, 40.51], [-2.47, 12.41, 40.51], [3.19, 8.11, 39.13], [-3.19, 1.8, 39.09], [-8.05, 4.47, 39.0], [-1.81, 10.47, 38.96], [-0.0, 11.18, 37.57], [-6.18, 4.98, 37.59], [-4.93, 13.64, 37.58], [-1.23, 2.49, 37.59], [-5.48, 3.15, 36.21], [-4.43, 11.72, 36.17], [0.62, 9.43, 36.08], [-0.57, 0.55, 36.03], [-8.68, 6.23, 34.65], [2.49, 9.94, 34.66], [-3.69, 3.73, 34.66], [-2.47, 12.41, 34.66], [3.19, 8.11, 33.28], [-3.19, 1.8, 33.24], [-8.04, 4.47, 33.15], [-1.8, 10.47, 33.11], [0.05, 11.11, 31.7], [-6.15, 4.89, 31.72], [-4.92, 13.65, 31.72], [-1.22, 2.45, 31.77], [-5.6, 3.03, 30.3], [-4.29, 11.77, 30.31], [0.43, 9.28, 30.19], [-0.35, 0.64, 30.14], [-8.2, 5.79, 28.88], [2.51, 9.94, 29.78], [-4.16, 4.21, 28.92], [-2.53, 12.48, 28.5], [-8.08, 4.48, 27.05], [-1.85, 10.48, 27.1]], "relaxed_positions_A": [[-2.48, 7.44, 6.6], [-4.96, 4.96, 6.56], [-4.95, 4.97, 10.07], [-2.48, 7.44, 10.09], [-2.48, 7.44, 13.58], [-4.96, 4.96, 13.58], [-4.96, 4.96, 17.09], [-2.48, 7.44, 17.09], [-2.49, 7.43, 20.61], [-4.96, 4.94, 20.59], [-5.07, 4.92, 24.09], [-2.45, 7.42, 24.12], [-2.48, 12.4, 6.6], [-4.96, 9.92, 6.56], [-4.95, 9.93, 10.07], [-2.48, 12.4, 10.09], [-2.48, 12.4, 13.58], [-4.96, 9.92, 13.58], [-4.96, 9.92, 17.09], [-2.48, 12.4, 17.09], [-2.5, 12.37, 20.5], [-4.99, 9.88, 20.58], [-4.94, 9.85, 24.06], [-2.51, 12.33, 23.86], [-7.44, 7.44, 6.6], [-9.92, 4.96, 6.56], [-9.91, 4.97, 10.07], [-7.44, 7.44, 10.09], [-7.44, 7.44, 13.58], [0.0, 0.0, 13.58], [0.0, 0.0, 17.09], [-7.44, 7.44, 17.09], [-7.47, 7.39, 20.59], [4.91, 9.89, 20.61], [-5.02, 14.78, 24.11], [-7.54, 7.35, 24.07], [2.48, 7.44, 6.6], [0.0, 4.96, 6.56], [0.01, 4.97, 10.07], [2.48, 7.44, 10.09], [2.48, 7.44, 13.58], [0.0, 4.96, 13.58], [0.0, 4.96, 17.09], [2.48, 7.44, 17.09], [2.46, 7.39, 20.67], [-0.02, 4.93, 20.62], [-0.03, 4.9, 24.1], [2.44, 7.35, 24.32], [-2.48, 2.48, 6.6], [0.0, 9.92, 6.56], [0.01, 9.93, 10.07], [-2.48, 2.48, 10.09], [-2.48, 2.48, 13.58], [0.0, 9.92, 13.58], [0.0, 9.92, 17.09], [-2.48, 2.48, 17.09], [-2.5, 2.47, 20.69], [0.01, 9.89, 20.6], [0.0, 9.91, 24.08], [-2.53, 2.47, 24.39], [0.72, 2.92, 50.94], [-0.79, 7.07, 51.02], [-1.8, 6.13, 49.23], [-3.67, 9.93, 48.25], [1.81, 3.84, 49.16], [1.14, 7.47, 49.54], [-2.94, 7.86, 47.93], [-6.92, 7.02, 47.87], [-1.8, 4.37, 47.75], [1.89, 5.68, 47.74], [-6.13, 11.2, 46.35], [0.06, 5.0, 46.36], [-1.2, 8.7, 46.36], [-4.92, 7.47, 46.32], [0.71, 3.16, 44.96], [-0.72, 6.77, 44.92], [-5.58, 9.44, 44.83], [-4.29, 5.52, 44.79], [-2.48, 6.23, 43.4], [-3.71, 9.94, 43.42], [-7.41, 8.69, 43.41], [1.25, 7.46, 43.42], [-3.01, 8.12, 42.04], [-6.91, 6.77, 42.0], [-1.86, 4.48, 41.91], [1.91, 5.52, 41.86], [-6.2, 11.19, 40.48], [0.01, 4.98, 40.49], [-1.21, 8.69, 40.49], [-4.95, 7.46, 40.49], [0.71, 3.16, 39.11], [-0.72, 6.77, 39.07], [-5.58, 9.44, 38.98], [-4.29, 5.52, 38.94], [-2.48, 6.23, 37.56], [-3.71, 9.94, 37.57], [-7.41, 8.69, 37.56], [1.25, 7.46, 37.57], [-3.01, 8.12, 36.19], [-6.91, 6.77, 36.15], [-1.86, 4.48, 36.06], [1.91, 5.52, 36.01], [-6.2, 11.19, 34.63], [0.01, 4.98, 34.65], [-1.21, 8.69, 34.64], [-4.95, 7.46, 34.64], [0.71, 3.16, 33.26], [-0.72, 6.77, 33.23], [-5.56, 9.45, 33.14], [-4.3, 5.5, 33.1], [-2.44, 6.14, 31.7], [-3.69, 9.92, 31.7], [-7.4, 8.72, 31.7], [1.26, 7.41, 31.76], [-3.16, 8.01, 30.38], [-6.74, 6.8, 30.39], [-2.02, 4.32, 30.2], [2.16, 5.64, 30.11], [-5.65, 10.69, 28.83], [0.06, 4.99, 29.79], [-1.69, 9.13, 28.96], [-5.03, 7.56, 28.56], [-6.14, 9.27, 27.16], [-3.92, 5.72, 27.21], [3.2, 7.88, 50.94], [-3.27, 2.11, 51.02], [0.68, 11.09, 49.23], [-6.15, 4.97, 48.25], [4.29, 8.8, 49.16], [-1.34, 2.51, 49.54], [-5.42, 2.9, 47.93], [-4.44, 11.98, 47.87], [0.68, 9.33, 47.75], [-0.59, 0.72, 47.74], [-8.61, 6.24, 46.35], [2.54, 9.95, 46.36], [-3.68, 3.74, 46.36], [-2.44, 12.43, 46.32], [3.19, 8.12, 44.96], [-3.2, 1.81, 44.92], [-8.05, 4.48, 44.83], [-1.81, 10.48, 44.79], [-0.0, 11.19, 43.4], [-6.19, 4.98, 43.42], [-4.93, 13.65, 43.41], [-1.23, 2.5, 43.42], [-5.48, 3.16, 42.04], [-4.43, 11.73, 42.0], [0.62, 9.44, 41.91], [-0.57, 0.56, 41.86], [-8.68, 6.23, 40.48], [2.49, 9.94, 40.49], [-3.69, 3.73, 40.49], [-2.47, 12.42, 40.49], [3.19, 8.12, 39.11], [-3.2, 1.81, 39.07], [-8.05, 4.48, 38.98], [-1.81, 10.48, 38.94], [-0.0, 11.19, 37.56], [-6.19, 4.98, 37.57], [-4.93, 13.65, 37.56], [-1.23, 2.5, 37.57], [-5.48, 3.16, 36.19], [-4.43, 11.73, 36.15], [0.62, 9.44, 36.06], [-0.57, 0.56, 36.01], [-8.68, 6.23, 34.63], [2.49, 9.94, 34.65], [-3.69, 3.73, 34.64], [-2.47, 12.42, 34.64], [3.19, 8.12, 33.26], [-3.2, 1.81, 33.23], [-8.05, 4.48, 33.13], [-1.82, 10.48, 33.09], [0.04, 11.11, 31.7], [-6.16, 4.88, 31.7], [-4.93, 13.66, 31.69], [-1.21, 2.44, 31.75], [-5.61, 3.02, 30.29], [-4.27, 11.78, 30.29], [0.45, 9.29, 30.18], [-0.33, 0.66, 30.09], [-8.15, 5.79, 28.9], [2.53, 9.95, 29.74], [-4.16, 4.22, 28.92], [-2.52, 12.5, 28.46], [-8.06, 4.52, 27.04], [-1.88, 10.47, 27.1]], "largest_force_eV_per_A": 0.02}, "notes_on_the_results": {"known_limit": "Our DFT code often warns that a k-mesh, which is shifted off Γ, lacks the crystal's symmetry. For 107 bulk crystals with that warning, the HSE06 gaps were within 0.1 eV of VASP's. Its effect on the slabs is untested. ", "warnings": ["Cu₂ZnSnSe₄'s bare levels, and so the dipole, are those of its partly filled plane, and may be far from a real surface's. So may the line-up, where the crystals hardly bond.", "r²SCAN all but closes Cu₂ZnSnSe₄'s gap, so its edges are less sure."]}, "run_times": ["structure search with the learned potential PET-MAD and D3 (188 atoms): 372 s on 16 vCPUs (AMD EPYC).", "r²SCAN+rVV10 potentials and edges of a bulk crystal in our DFT code, 2 runs (2 to 8 atoms): 4 to 9 s each on 16 vCPUs (AMD EPYC).", "HSE06 band edges of a bulk crystal in our DFT code, 2 runs (2 to 8 atoms): 7 to 23 s each on 16 vCPUs (AMD EPYC, Intel Xeon).", "r²SCAN+rVV10 relaxation of a slab in our DFT code, 5 runs (60 to 188 atoms): 106 to 2,219 s each on 16 vCPUs (Intel Xeon).", "r²SCAN+rVV10 single point of a slab in our DFT code, 5 runs (60 to 188 atoms): 35 to 651 s each on 16 vCPUs (Intel Xeon)."]}